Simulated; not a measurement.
{"formula": "Rb2AgPSe4", "space_group": "P-1", "property": "effective masses", "method": {"name": "r²SCAN+rVV10 without spin–orbit coupling or phonons, as the bare bands' conductivity masses, averaged over each edge's carriers at 300 K", "program": "The DFT code and BoltzTraP2 26.3.1", "known_error": "In our tests against HSE06 with spin–orbit coupling, r²SCAN's mean masses were 8% off for the electrons of 12 semiconductors and 13% off for the holes of nine, which were mostly too light."}, "notes": ["A carrier's mass is the harmonic mean over directions.", "The distance to the next band is the least at one k-point, among the states within 0.1 eV of the edge.", "Coordinates of k are in the reciprocal axes of the conventional cell.", "The remaining notes are on the crystal's structure and ground state.", "r²SCAN+rVV10 puts Cu's and Ag's filled d levels too high, so such a compound's gap is typically 0.6 to 1.1 eV too narrow, and can close."], "values": {"electron_mass_mₑ": 0.57, "electron_masses_by_direction_mₑ": {"at 4° from b": 0.34, "at 26° from a": 0.71, "at 15° from the normal to the ab plane": 1.1}, "electron_density_of_states_mass_mₑ": 0.55, "effective_density_of_conduction_states_at_300_K_per_cm3": 1e+19, "conduction_bottom_at": "Γ", "distance_to_the_next_conduction_band_eV": 0.28, "hole_mass_mₑ": 1.6, "hole_masses_by_direction_mₑ": {"along b": 0.74, "at 17° from the normal to the bc plane": 3.1, "at 5° from the normal to the ab plane": 5.8}, "hole_density_of_states_mass_mₑ": 2.5, "effective_density_of_valence_states_at_300_K_per_cm3": 1e+20, "valence_top_at": "zone-boundary point k = (0, 0, 0.5)", "distance_to_the_next_valence_band_eV": 0.03}, "structure": {"cell": {"a": 6.899, "b": 7.135, "c": 11.286, "alpha": 94.96, "beta": 107.94, "gamma": 111.48}, "sites": [["Rb", "2i", 0.0597, 0.0152, 0.3074], ["Rb", "2i", 0.3561, 0.731, 0.1049], ["Ag", "2i", 0.2894, 0.583, 0.416], ["P", "2i", 0.367, 0.6513, 0.7341], ["Se", "2i", 0.0661, 0.574, 0.7878], ["Se", "2i", 0.3343, 0.362, 0.6208], ["Se", "2i", 0.3294, 0.2194, 0.0924], ["Se", "2i", 0.3785, 0.8806, 0.6126]], "relaxed_in": "r²SCAN+rVV10", "starting_structure": "a guess, made by putting other elements into another crystal's structure, and relaxing or resizing it with learned potentials"}, "ground_state": {"method": "r²SCAN+rVV10", "program": "dft", "energy_above_hull_meV_per_atom": 2, "magnetic_order": "none"}, "run_times": {"this_property": ["r²SCAN+rVV10 single point with band energies, 5 runs (16 atoms, 24 k-points): from 19 s (bands at 62 k-points) to 71 s (bands at 320 k-points) on 16 vCPUs (Intel Xeon), summing to 3.7 min.", "BoltzTraP2, band interpolation and Boltzmann transport (16 atoms, 6 bands, 596 irreducible k-points): 6 s on 4 vCPUs (AMD EPYC).", "Together these used 60 vCPU-minutes."]}}